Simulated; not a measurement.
{"series": "Wet etching by water, helped by NH₃, with 3 further water molecules: Si–NHSiH₃, with NH₂ or OH on the centre", "what_changes": "the number of OH groups on the centre", "about": "These values are gathered from the members' own records, and the series may have further members that aren't given here. A pair of members is compared in the methods that have both. The methods disagree on it if two put it in opposite orders, each by more than any stated margin, and it's otherwise too close to tell if one is within that margin. Signs are counted likewise. A percentage is null where the mean size is within the margin. Agreement between methods doesn't show that they're right.", "quantities": [{"quantity": "the free-energy barrier at 25 °C, in kJ/mol, as the largest rise from the separate reactants, their complex or an intermediate", "methods_and_checks": ["Each cluster is a free molecule, whose name gives the bond that breaks after a dash, or as atoms 1 and 2 of its SMILES, and one step's rate isn't a film's etch rate. The functionals' values are def2-TZVPD single points by PySCF 2.15.1, in SMD water unless another continuum is named, on B3LYP-D4's structures, which a learned potential proposed, and with B3LYP-D4's vibrations. Any CCSD(T) is Psi4 1.11's DLPNO, with MP2's correction to the basis limit and ωB97M-V's solvation. The separate reactants are the cluster alone, and the etchant with its waters, each at 1 mol/L but for water, which is pure. Every method's barrier is along the path whose top is the lowest found by ωB97M-V, though it may start from a minimum beside that path, and every method's highest free energy is on that same path, which needn't be the lowest by the other methods. These calculations missed their check against measurements. ωB97M-V's barriers are 13 kJ/mol (17%) off on average for molecules in water, and order 49 of 53 clearly different pairs rightly, but its differences are about as far off as the measured ones are large. Against films' etch rates it's 27 kJ/mol (30%) off for Si, Ge and their compounds, and 44 (54%) too low for metals' oxides. It orders only 24 of 35 clear pairs of films rightly, and wrongly makes nitride faster than silica in dilute HF, and Ge slower than Si in H₂O₂.", "Water's own path also runs in such a bath, so a barrier above water's doesn't mean that this etchant slows the step."], "members": [{"member": "Si(NH₂)₃–NHSiH₃", "note": "Associative.", "ωB97M-V": 69.9, "PBE0-D3(BJ)": 57.1, "r²SCAN-D4": 50.4, "LC-ωPBE-D3(BJ)": 65.6, "ωB97M-V in C-PCM": 88.0}, {"member": "Si(NH₂)₂(OH)–NHSiH₃", "note": "Associative.", "ωB97M-V": 57.4, "PBE0-D3(BJ)": 50.9, "r²SCAN-D4": 44.8, "LC-ωPBE-D3(BJ)": 52.8, "ωB97M-V in C-PCM": 69.3}, {"member": "Si(NH₂)(OH)₂–NHSiH₃", "note": "Associative.", "ωB97M-V": 49.5, "PBE0-D3(BJ)": 49.7, "r²SCAN-D4": 41.1, "LC-ωPBE-D3(BJ)": 48.3, "ωB97M-V in C-PCM": 60.4}, {"member": "Si(OH)₃–NHSiH₃", "note": "Associative.", "ωB97M-V": 59.1, "PBE0-D3(BJ)": 60.3, "r²SCAN-D4": 55.6, "LC-ωPBE-D3(BJ)": 61.7, "ωB97M-V in C-PCM": 68.6}], "agreement": {"margin": 4.0, "all methods": {"on_each_member's_sign": {"agree": 4, "disagree": 0}, "on_each_pair's_order": {"agree": 3, "disagree": 1, "too_close_to_tell": 2}}, "PBE0-D3(BJ) against ωB97M-V": {"on_each_member's_sign": {"agree": 4, "disagree": 0}, "on_each_pair's_order": {"agree": 3, "disagree": 0, "too_close_to_tell": 3}, "mean_difference": -4.48, "mean_absolute_difference_as_percent_of_the_mean_size": 8.8, "mean_absolute_difference_in_changes_between_members_as_percent_of_their_mean_size": 77.4}, "r²SCAN-D4 against ωB97M-V": {"on_each_member's_sign": {"agree": 4, "disagree": 0}, "on_each_pair's_order": {"agree": 3, "disagree": 1, "too_close_to_tell": 2}, "mean_difference": -11.0, "mean_absolute_difference_as_percent_of_the_mean_size": 18.7, "mean_absolute_difference_in_changes_between_members_as_percent_of_their_mean_size": 83.0}, "LC-ωPBE-D3(BJ) against ωB97M-V": {"on_each_member's_sign": {"agree": 4, "disagree": 0}, "on_each_pair's_order": {"agree": 4, "disagree": 0, "too_close_to_tell": 2}, "mean_difference": -1.88, "mean_absolute_difference_as_percent_of_the_mean_size": 5.4, "mean_absolute_difference_in_changes_between_members_as_percent_of_their_mean_size": 39.3}, "ωB97M-V in C-PCM against ωB97M-V": {"on_each_member's_sign": {"agree": 4, "disagree": 0}, "on_each_pair's_order": {"agree": 5, "disagree": 0, "too_close_to_tell": 1}, "mean_difference": 12.6, "mean_absolute_difference_as_percent_of_the_mean_size": 21.4, "mean_absolute_difference_in_changes_between_members_as_percent_of_their_mean_size": 42.6}}}, {"quantity": "the path's highest free energy above the separate reactants at 25 °C, in kJ/mol", "methods_and_checks": ["Each cluster is a free molecule, whose name gives the bond that breaks after a dash, or as atoms 1 and 2 of its SMILES, and one step's rate isn't a film's etch rate. The functionals' values are def2-TZVPD single points by PySCF 2.15.1, in SMD water unless another continuum is named, on B3LYP-D4's structures, which a learned potential proposed, and with B3LYP-D4's vibrations. Any CCSD(T) is Psi4 1.11's DLPNO, with MP2's correction to the basis limit and ωB97M-V's solvation. The separate reactants are the cluster alone, and the etchant with its waters, each at 1 mol/L but for water, which is pure. Every method's barrier is along the path whose top is the lowest found by ωB97M-V, though it may start from a minimum beside that path, and every method's highest free energy is on that same path, which needn't be the lowest by the other methods. These calculations missed their check against measurements. ωB97M-V's barriers are 13 kJ/mol (17%) off on average for molecules in water, and order 49 of 53 clearly different pairs rightly, but its differences are about as far off as the measured ones are large. Against films' etch rates it's 27 kJ/mol (30%) off for Si, Ge and their compounds, and 44 (54%) too low for metals' oxides. It orders only 24 of 35 clear pairs of films rightly, and wrongly makes nitride faster than silica in dilute HF, and Ge slower than Si in H₂O₂.", "Water's own path also runs in such a bath, so a barrier above water's doesn't mean that this etchant slows the step."], "members": [{"member": "Si(NH₂)₃–NHSiH₃", "ωB97M-V": 69.9, "PBE0-D3(BJ)": 57.1, "r²SCAN-D4": 50.4, "LC-ωPBE-D3(BJ)": 65.6, "ωB97M-V in C-PCM": 88.0}, {"member": "Si(NH₂)₂(OH)–NHSiH₃", "ωB97M-V": 57.4, "PBE0-D3(BJ)": 50.9, "r²SCAN-D4": 44.8, "LC-ωPBE-D3(BJ)": 52.8, "ωB97M-V in C-PCM": 69.3}, {"member": "Si(NH₂)(OH)₂–NHSiH₃", "ωB97M-V": 49.5, "PBE0-D3(BJ)": 49.7, "r²SCAN-D4": 41.1, "LC-ωPBE-D3(BJ)": 48.3, "ωB97M-V in C-PCM": 60.4}, {"member": "Si(OH)₃–NHSiH₃", "ωB97M-V": 59.1, "PBE0-D3(BJ)": 60.3, "r²SCAN-D4": 55.6, "LC-ωPBE-D3(BJ)": 61.7, "ωB97M-V in C-PCM": 68.6}], "agreement": {"margin": 4.0, "all methods": {"on_each_member's_sign": {"agree": 4, "disagree": 0}, "on_each_pair's_order": {"agree": 3, "disagree": 1, "too_close_to_tell": 2}}, "PBE0-D3(BJ) against ωB97M-V": {"on_each_member's_sign": {"agree": 4, "disagree": 0}, "on_each_pair's_order": {"agree": 3, "disagree": 0, "too_close_to_tell": 3}, "mean_difference": -4.48, "mean_absolute_difference_as_percent_of_the_mean_size": 8.8, "mean_absolute_difference_in_changes_between_members_as_percent_of_their_mean_size": 77.4}, "r²SCAN-D4 against ωB97M-V": {"on_each_member's_sign": {"agree": 4, "disagree": 0}, "on_each_pair's_order": {"agree": 3, "disagree": 1, "too_close_to_tell": 2}, "mean_difference": -11.0, "mean_absolute_difference_as_percent_of_the_mean_size": 18.7, "mean_absolute_difference_in_changes_between_members_as_percent_of_their_mean_size": 83.0}, "LC-ωPBE-D3(BJ) against ωB97M-V": {"on_each_member's_sign": {"agree": 4, "disagree": 0}, "on_each_pair's_order": {"agree": 4, "disagree": 0, "too_close_to_tell": 2}, "mean_difference": -1.88, "mean_absolute_difference_as_percent_of_the_mean_size": 5.4, "mean_absolute_difference_in_changes_between_members_as_percent_of_their_mean_size": 39.3}, "ωB97M-V in C-PCM against ωB97M-V": {"on_each_member's_sign": {"agree": 4, "disagree": 0}, "on_each_pair's_order": {"agree": 5, "disagree": 0, "too_close_to_tell": 1}, "mean_difference": 12.6, "mean_absolute_difference_as_percent_of_the_mean_size": 21.4, "mean_absolute_difference_in_changes_between_members_as_percent_of_their_mean_size": 42.6}}}]}